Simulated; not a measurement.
{"material": "P-3m1 SiTe₂(0001) on I4/m Ga₂Te₅(101)", "family": "metals on semiconductors and insulators", "design": {"substrate": "Ga2Te5", "film": "SiTe2", "fit": 1}, "method": "One abrupt interface between two stoichiometric slabs in vacuum, at 0 K, with the film strained to the substrate. Each crystal was relaxed beforehand in r²SCAN+rVV10 in VASP. The learned potential PET-MAD ranked its faces and endings, and with D3 chose the arrangement, and but for a ferromagnet set the film's thinning and inner displacements and each slab's far face, which DFT holds as they are. r²SCAN+rVV10 in our DFT code (PAW, 480 eV, dipole correction) relaxed up to 6 Å on each side of the interface, and the same atoms of each slab alone, for up to three pairs of endings. The values are those of the pair with the highest work of separation less what its two cuts cost in the potential. Band edges are those of the unstrained bulk crystals in HSE06, plus any spin–orbit shift from r²SCAN in VASP, lined up by the atoms' potentials in each slab's middle, and followed to the interface along any field there.", "check_against_measurements": {"summary": "The barriers were compared with published measurements on 249 pairs, whatever face was measured and with a pair's two barriers related by its measured gap, and were 0.45 eV off for electrons and 0.53 for holes (root mean square), with the largest misses on wide gaps. Their differences between two substrates under one metal beat predicting none, though for electrons only narrowly without the gaps of over 5 eV, but those between two metals on one substrate didn't: they were 0.44 eV off against 0.38, though 70% of those measured at 0.2 eV or more had the right sign. The works were compared with those of 62 pairs, mostly from liquid drops on ceramics or glass and then raised by 28% (the median by which the solid metals' calculated surface energies exceed their liquids' measured surface tensions), and were 0.76 J/m² too high on average, most of all on nitrides, SiC and diamond, and their differences were worse than predicting none (1.04 against 0.54 J/m²). The dipole is unchecked. Where two metals' barriers were calculated to differ by 0.65 eV or more, the measured difference was typically a third of that, so a ranking of metals is the calculation's, and may not hold in real contacts. The 25 electron barriers that were calculated at 0.6 eV or less, with 1.5 eV or more for holes, were 0.5 eV too low on average. About a fifth of the library was added after this comparison: most of its magnets, ordered alloys and semimetals, every crystal of over 24 atoms, and those with Pr, Nd or a noble gas. Eleven electron barriers with those metals, seven of them Cr's, were then 0.77 eV off, or 0.43 without Cr on BN, which was 2.2 eV too low. Three more were stopped unfinished.", "properties": {"electron barrier": {"bar": "missed, with an error in a change of substrate of 0.63 eV, against a bar of 0.40 and 1.31 for predicting no change", "least_change_taken_as_resolved": "0.65 eV"}, "hole barrier": {"bar": "missed, with an error in a change of substrate of 0.80 eV, against a bar of 0.40 and 1.71 for predicting no change", "least_change_taken_as_resolved": "0.8 eV"}}, "failed": {"a barrier's change between two metals on one substrate": "an error of 0.44 eV, against a bar of 0.40 and 0.38 for predicting no change", "work of separation": "an error in a change of 1.04 J/m², against a bar of 0.45 and 0.54 for predicting no change"}}, "known_limit": "Against measurements of liquid metals on crystals with a gap, this method's works of separation did worse than predicting no change. They are those of ideal, clean faces, and can be many times the measured ones, above all on diamond, SiC and nitrides.", "warnings": ["Nothing tests whether the two crystals would react, or whether this interface could be grown. Other faces, endings or oxygen contents can give very different values."], "substrate": {"formula": "Ga2Te5", "space_group": "I4/m", "lattice_lengths_A": [8.016, 8.016, 6.861], "face": "(101)", "cells_in_the_ending": 1, "outer_planes_before_relaxing": "Te, Ga at 0.4 Å, Te at 0.8 Å, Te at 1.7 Å", "hse06_gap_eV": 1.5, "spin_orbit_coupling_included": true, "bare_ionisation_energy_eV": 5.47, "bare_electron_affinity_eV": 3.98}, "film": {"formula": "SiTe2", "space_group": "P-3m1", "lattice_lengths_A": [3.786, 3.786, 6.783], "face": "(0001)", "cells_in_the_ending": 1, "outer_planes_before_relaxing": "Te, Si at 1.6 Å", "bare_work_function_eV": 4.88}, "fit": "7 cells of SiTe₂(0001) on 2 of Ga₂Te₅(101), with [1-100] along [1-1-1], in 84.6 Å² and 112 atoms; the film is strained by +1.2% and −3.8% in the plane and +1.8% along its normal", "values": {"electron_barrier_eV": 0.81, "hole_barrier_eV": 0.69, "work_of_separation_J_per_m2": 0.15, "shortest_distance_across_A": 2.71, "interface_dipole_eV": 0.1}, "standard_errors": {}, "definitions": {"electron_barrier_eV": "The substrate's conduction edge less the Fermi level.", "hole_barrier_eV": "The Fermi level less the substrate's valence edge.", "work_of_separation_J_per_m2": "The energy to part the interface into two relaxed slabs, with the film still strained.", "shortest_distance_across_A": "The shortest distance between an atom of the substrate and one of the film.", "interface_dipole_eV": "How far joining raises the film's levels against the substrate's, from where a common vacuum level puts them."}, "search": ["the learned potential PET-MAD, with D3's dispersion, relaxed 32 placings, and has a work of separation of 0.21 J/m² for this one", "Ga₂Te₅ ends, before relaxing and in one cell of its face, in Te, Ga at 0.4 Å, Te at 0.8 Å, Te at 1.7 Å", "SiTe₂ ends, before relaxing and in one cell of its face, in Te, Si at 1.6 Å"], "other_endings": [], "bonding": "shortest distance across 2.71 Å (Te–Ga, the film's atom first); contacts within 1.17 times their covalent radii and 0.7 Å of both atoms' shortest: Te–Ga 2.4 per nm² at 2.71–2.79 Å, Te–Te 1.2 per nm² at 2.80 Å", "structure": {"cell_A": [[6.626, 0.0, 0.0], [-3.073, 12.766, 0.0], [0.0, 0.0, 50.4]], "symbols": "Te Ga Te Te Te Ga Te Te Ga Te Te Te Ga Te Te Ga Te Te Te Ga Te Te Ga Te Te Te Ga Te Te Ga Te Te Te Ga Te Te Ga Te Te Te Ga Te Te Ga Te Te Te Ga Te Te Ga Te Te Te Ga Te Te Ga Te Te Te Ga Te Te Ga Te Te Te Ga Te Te Si Te Te Si Te Te Si Te Te Si Te Te Si Te Te Si Te Te Si Te Te Si Te Te Si Te Te Si Te Te Si Te Te Si Te Te Si Te Te Si Te", "substrate_atoms": 70, "positions_from_the_learned_potential_A": [[3.45, 4.49, 6.76], [2.31, 2.76, 8.2], [-0.08, 1.8, 7.76], [-0.99, 4.57, 8.56], [3.33, 0.95, 9.79], [0.71, 0.62, 10.02], [1.69, 4.56, 10.43], [-0.24, 1.68, 12.26], [0.72, 5.58, 12.68], [4.73, 5.31, 13.01], [2.26, 1.71, 13.98], [1.55, 4.5, 14.95], [5.57, 4.23, 15.28], [4.75, 1.75, 15.7], [4.61, 5.36, 17.47], [3.79, 2.88, 17.89], [1.18, 2.61, 18.23], [0.48, 5.4, 19.19], [4.63, 1.8, 20.16], [2.02, 1.53, 20.5], [2.98, 5.43, 20.91], [1.05, 2.67, 22.69], [0.24, 0.18, 23.1], [-0.6, 6.29, 23.44], [3.55, 2.7, 24.4], [2.85, 5.49, 25.37], [0.24, 5.22, 25.71], [-0.57, 2.73, 26.12], [-0.83, 6.37, 27.79], [5.04, 3.9, 28.27], [2.45, 3.54, 28.74], [0.04, 0.1, 29.69], [-0.66, 2.93, 30.54], [3.36, 2.7, 31.14], [2.74, 0.07, 31.15], [-1.4, 10.87, 6.76], [4.09, 9.14, 8.2], [1.7, 8.18, 7.76], [0.78, 10.95, 8.56], [-1.52, 7.33, 9.79], [2.49, 7.0, 10.02], [3.46, 10.94, 10.43], [1.53, 8.06, 12.26], [2.5, 11.96, 12.68], [-0.12, 11.69, 13.01], [4.03, 8.1, 13.98], [3.33, 10.89, 14.95], [0.72, 10.61, 15.28], [-0.1, 8.13, 15.7], [-0.24, 11.75, 17.47], [-1.06, 9.26, 17.89], [2.96, 8.99, 18.23], [2.26, 11.78, 19.19], [-0.22, 8.19, 20.16], [3.79, 7.91, 20.5], [-1.87, 11.81, 20.91], [2.83, 9.05, 22.69], [2.02, 6.57, 23.1], [1.18, 12.68, 23.44], [-1.3, 9.08, 24.4], [-2.0, 11.87, 25.37], [2.02, 11.6, 25.71], [1.2, 9.12, 26.12], [1.09, 12.74, 27.96], [0.27, 10.24, 28.32], [-2.32, 10.01, 28.86], [1.82, 6.39, 29.46], [1.24, 9.13, 30.5], [-1.32, 8.68, 30.96], [4.27, 6.3, 30.99], [1.04, 1.72, 43.64], [3.44, 12.67, 42.01], [-1.01, 12.68, 40.36], [0.98, 1.74, 36.96], [3.12, 12.64, 35.58], [-1.13, 12.7, 33.84], [1.11, 5.36, 43.64], [-0.05, 3.56, 42.01], [2.13, 3.56, 40.36], [1.14, 5.36, 36.94], [-0.25, 3.54, 35.56], [2.21, 3.59, 33.48], [4.39, 3.54, 43.64], [3.23, 1.73, 42.01], [5.41, 1.74, 40.36], [4.26, 3.61, 37.0], [3.2, 1.82, 35.32], [5.42, 1.68, 33.84], [1.18, 9.01, 43.64], [0.02, 7.2, 42.01], [2.2, 7.21, 40.36], [1.09, 9.03, 37.02], [0.03, 7.16, 35.38], [2.11, 7.27, 33.69], [4.45, 7.19, 43.64], [3.3, 5.38, 42.01], [-1.14, 5.38, 40.36], [4.4, 7.22, 36.92], [3.33, 5.47, 35.23], [-1.03, 5.3, 33.76], [1.24, 12.66, 43.64], [0.09, 10.85, 42.01], [2.27, 10.86, 40.36], [1.06, 12.7, 37.09], [0.08, 10.84, 35.41], [2.19, 10.92, 33.76], [-2.1, 10.83, 43.64], [3.37, 9.03, 42.01], [-1.08, 9.03, 40.36], [-2.2, 10.83, 36.97], [3.22, 9.05, 35.36], [-1.2, 9.06, 33.72]], "relaxed_positions_A": [[3.45, 4.49, 6.76], [2.31, 2.76, 8.2], [-0.08, 1.8, 7.76], [-0.99, 4.57, 8.56], [3.33, 0.95, 9.79], [0.71, 0.62, 10.02], [1.69, 4.56, 10.43], [-0.24, 1.68, 12.26], [0.72, 5.58, 12.68], [4.73, 5.31, 13.01], [2.26, 1.71, 13.98], [1.55, 4.5, 14.95], [5.57, 4.23, 15.28], [4.75, 1.75, 15.7], [4.61, 5.36, 17.47], [3.79, 2.88, 17.89], [1.18, 2.61, 18.23], [0.48, 5.4, 19.19], [4.63, 1.8, 20.16], [2.02, 1.53, 20.5], [2.98, 5.43, 20.91], [1.05, 2.67, 22.69], [0.24, 0.18, 23.1], [-0.6, 6.29, 23.44], [3.55, 2.7, 24.4], [2.85, 5.49, 25.37], [0.24, 5.22, 25.71], [-0.57, 2.73, 26.12], [-0.84, 6.37, 27.79], [5.04, 3.9, 28.27], [2.46, 3.51, 28.75], [0.0, 0.09, 29.69], [-0.68, 2.9, 30.55], [3.34, 2.67, 31.14], [2.74, 0.04, 31.18], [-1.4, 10.87, 6.76], [4.09, 9.14, 8.2], [1.7, 8.18, 7.76], [0.78, 10.95, 8.56], [-1.52, 7.33, 9.79], [2.49, 7.0, 10.02], [3.46, 10.94, 10.43], [1.53, 8.06, 12.26], [2.5, 11.96, 12.68], [-0.12, 11.69, 13.01], [4.03, 8.1, 13.98], [3.33, 10.89, 14.95], [0.72, 10.61, 15.28], [-0.1, 8.13, 15.7], [-0.24, 11.75, 17.47], [-1.06, 9.26, 17.89], [2.96, 8.99, 18.23], [2.26, 11.78, 19.19], [-0.22, 8.19, 20.16], [3.79, 7.91, 20.5], [-1.87, 11.81, 20.91], [2.83, 9.05, 22.69], [2.02, 6.57, 23.1], [1.18, 12.68, 23.44], [-1.3, 9.08, 24.4], [-2.0, 11.87, 25.37], [2.02, 11.6, 25.71], [1.2, 9.12, 26.12], [1.1, 12.73, 27.96], [0.26, 10.23, 28.32], [-2.31, 10.02, 28.88], [1.78, 6.38, 29.47], [1.22, 9.1, 30.49], [-1.34, 8.67, 30.98], [4.22, 6.31, 31.04], [1.05, 1.72, 43.8], [3.45, 12.68, 42.17], [-0.99, 12.68, 40.52], [1.03, 1.74, 36.96], [3.14, 12.66, 35.63], [-1.17, 12.71, 33.84], [1.12, 5.36, 43.8], [-0.03, 3.56, 42.17], [2.15, 3.56, 40.52], [1.19, 5.37, 36.94], [-0.22, 3.55, 35.57], [2.2, 3.59, 33.42], [4.4, 3.54, 43.8], [3.25, 1.73, 42.17], [5.43, 1.74, 40.52], [4.25, 3.63, 36.95], [3.2, 1.82, 35.28], [5.45, 1.69, 33.88], [1.19, 9.01, 43.8], [0.04, 7.2, 42.17], [2.22, 7.21, 40.52], [1.07, 9.05, 37.03], [0.02, 7.18, 35.42], [2.09, 7.3, 33.73], [4.47, 7.19, 43.8], [3.31, 5.38, 42.17], [-1.13, 5.38, 40.52], [4.4, 7.2, 36.93], [3.36, 5.46, 35.21], [-0.98, 5.32, 33.78], [1.26, 12.66, 43.8], [0.1, 10.85, 42.17], [2.29, 10.86, 40.52], [1.03, 12.74, 37.09], [0.06, 10.88, 35.41], [2.19, 10.93, 33.82], [-2.09, 10.83, 43.8], [3.38, 9.03, 42.17], [-1.06, 9.03, 40.52], [-2.18, 10.83, 36.99], [3.22, 9.05, 35.4], [-1.21, 9.08, 33.74]], "largest_force_eV_per_A": 0.022}, "run_times": ["structure search with the learned potential PET-MAD and D3 (112 atoms): 182 s on 16 vCPUs (AMD EPYC).", "r²SCAN+rVV10 potentials and edges of a bulk crystal in our DFT code (7 atoms): 7 s on 16 vCPUs (Intel Xeon).", "HSE06 band edges of a bulk crystal in our DFT code (7 atoms): 8 s on 16 vCPUs (AMD EPYC).", "r²SCAN+rVV10 relaxation of a slab in our DFT code, 3 runs (42 to 112 atoms): 66 to 1,651 s each on 16 vCPUs (AMD EPYC).", "r²SCAN+rVV10 single point of a slab in our DFT code, 3 runs (42 to 112 atoms): 114 to 441 s each on 16 vCPUs (AMD EPYC, Intel Xeon)."]}